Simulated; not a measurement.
{"material": "Pm-3m MgAu(110) on Ia-3 Y₂O₃(110)", "family": "metals on semiconductors and insulators", "design": {"substrate": "Y2O3", "film": "MgAu", "fit": 1}, "method": "One abrupt interface between two stoichiometric slabs in vacuum, at 0 K, with the film strained to the substrate. Indices are on the axes of each space group's standard setting. Each crystal was relaxed beforehand in r²SCAN+rVV10 in VASP. The learned potential PET-MAD ranked its faces and endings, and with D3 chose the arrangement, and but for magnetic metals and some other magnets set the film's thinning and inner displacements and each slab's far face, which DFT holds as they are. r²SCAN+rVV10 in our DFT code (PAW, 480 eV, dipole correction) relaxed up to 6 Å on each side of the interface, and the same atoms of each slab alone, for up to three pairs of endings. The values are those of the pair with the highest work of separation less the cost of its two cuts, which is the potential's less what the bare slabs gain in DFT. Band edges are those of the unstrained bulk crystals in HSE06, plus any spin–orbit shift from r²SCAN in VASP, lined up by the atoms' potentials in each slab's middle, and followed to the interface along any field there.", "check_against_measurements": {"summary": "The barriers were compared with published measurements on 249 pairs, whatever face was measured and with a pair's two barriers related by its measured gap, and were 0.45 eV off for electrons and 0.53 for holes (root mean square), with the largest misses on wide gaps. Their differences between two substrates under one metal beat predicting none, though for electrons only narrowly without the gaps of over 5 eV, but those between two metals on one substrate didn't: they were 0.44 eV off against 0.38, though 70% of those measured at 0.2 eV or more had the right sign. The works were compared with those of 62 pairs, mostly from liquid drops on ceramics or glass and then raised by 28% (the median by which the solid metals' calculated surface energies exceed their liquids' measured surface tensions), and were 0.76 J/m² too high on average, most of all on nitrides, SiC and diamond, and their differences were worse than predicting none (1.04 against 0.54 J/m²). The dipole is unchecked. Where two metals' barriers were calculated to differ by 0.65 eV or more, the measured difference was typically a third of that, so a ranking of metals is the calculation's, and may not hold in real contacts. The 25 electron barriers that were calculated at 0.6 eV or less, with 1.5 eV or more for holes, were 0.5 eV too low on average. About a fifth of the library was added after this comparison: most of its magnets, ordered alloys and semimetals, every crystal of over 24 atoms, and those with Pr, Nd or a noble gas. Eleven electron barriers with those metals, seven of them Cr's, were then 0.77 eV off, or 0.43 without Cr on BN, which was 2.2 eV too low. Three more were stopped unfinished.", "properties": {"electron barrier": {"bar": "missed, with an error in a change of substrate of 0.63 eV, against a bar of 0.40 and 1.31 for predicting no change", "least_change_taken_as_resolved": "0.65 eV"}, "hole barrier": {"bar": "missed, with an error in a change of substrate of 0.80 eV, against a bar of 0.40 and 1.71 for predicting no change", "least_change_taken_as_resolved": "0.8 eV"}}, "failed": {"a barrier's change between two metals on one substrate": "an error of 0.44 eV, against a bar of 0.40 and 0.38 for predicting no change", "work of separation": "an error in a change of 1.04 J/m², against a bar of 0.45 and 0.54 for predicting no change"}}, "known_limit": "Against measurements of liquid metals on crystals with a gap, this method's works of separation did worse than predicting no change. They are those of ideal, clean faces, and can be many times the measured ones, above all on diamond, SiC and nitrides.", "warnings": ["Only those faces of Y₂O₃ that have small cells were tried, so it may have one of lower energy.", "Nothing tests how far the two crystals would react in time, or whether this interface could be grown. Other faces, endings or oxygen contents can give very different values."], "caution": "Some of these results are doubtful; see the notes after them.", "substrate": {"formula": "Y2O3", "space_group": "Ia-3", "lattice_lengths_A": [10.585, 10.585, 10.585], "face": "(110)", "cells_in_the_ending": 1, "outer_planes_before_relaxing": "YO₃, Y₃O₂ at 0.4 Å, O at 0.6 Å, Y₃O₃ at 2.1 Å", "on_the_relaxed_bare_face": "each element's outermost atom lies at a depth of 0.0 Å for O and 0.2 Å for Y", "hse06_gap_eV": 5.68, "r2scan_rvv10_gap_without_spin_orbit_coupling_eV": 4.61, "spin_orbit_coupling_included": true, "bare_ionisation_energy_eV": 6.1, "bare_electron_affinity_eV": 0.42}, "film": {"formula": "MgAu", "space_group": "Pm-3m", "lattice_lengths_A": [3.253, 3.253, 3.253], "face": "(110)", "cells_in_the_ending": 1, "outer_planes_before_relaxing": "MgAu, MgAu at 2.3 Å", "on_the_relaxed_bare_face": "each element's outermost atom lies at a depth of 0.0 Å for Mg and 0.2 Å for Au", "note": "The lattice lengths are the unstrained crystal's, and the bare levels the strained film's.", "bare_work_function_eV": 4.18}, "fit": "11 cells of MgAu(110) on 2 of Y₂O₃(110), with [1-13] along [001], in 158.5 Å² and 310 atoms; the film is strained by −1.9% and −1.9% in the plane and +1.6% along its normal", "values": {"electron_barrier_eV": 1.82, "hole_barrier_eV": 3.86, "work_of_separation_J_per_m2": 1.16, "shortest_distance_across_A": 1.94, "interface_dipole_eV": 1.94}, "standard_errors": {"work_of_separation_J_per_m2": 0.01, "electron_barrier_eV": 0.01, "hole_barrier_eV": 0.01, "interface_dipole_eV": 0.08}, "definitions": {"electron_barrier_eV": "The substrate's conduction edge less the Fermi level.", "hole_barrier_eV": "The Fermi level less the substrate's valence edge.", "work_of_separation_J_per_m2": "The energy to part the interface into two relaxed slabs, with the film still strained.", "shortest_distance_across_A": "The shortest distance between an atom of the substrate and one of the film.", "interface_dipole_eV": "How far joining raises the film's levels against the substrate's, from where a common vacuum level puts them.", "standard_errors": "Rough allowances for tied endings, a field in a slab, charge in r²SCAN's bands or a semimetal's gap on the k-mesh. They aren't statistical, and leave out the method's own error."}, "search": ["the learned potential PET-MAD, with D3's dispersion, relaxed 32 placings of 2 pairs of endings, and has a work of separation of 1.37 J/m² for this one", "Y₂O₃ ends, before relaxing and in one cell of its face, in YO₃, Y₃O₂ at 0.4 Å, O at 0.6 Å, Y₃O₃ at 2.1 Å", "MgAu ends, before relaxing and in one cell of its face, in MgAu, MgAu at 2.3 Å"], "other_endings": ["in the same DFT with Y₂O₃ ending in Y₃O₃, YO₃ at 0.4 Å, YO₃ at 1.9 Å, Y₃O₂ at 2.2 Å, which ranks 0.03 J/m² behind: electron barrier 1.84 eV, hole barrier 3.83 eV, dipole +2.09 eV and work of separation 1.13 J/m², with a bare ionisation energy of 5.92 eV for Y₂O₃ and Mg–O nearest across (its joined cell's furthest atom, of Mg, moved 2.04 Å; less sure, for a rearranged joined cell and the start of a reaction or of mixing)", "another pair of endings ties with the first, in this ranking or in the potential's alone, so its values could have come first"], "bonding": "shortest distance across 1.94 Å (Mg–O, the film's atom first); contacts within 1.17 times their covalent radii and 0.7 Å of both atoms' shortest: Mg–O 5.7 per nm² at 1.94–2.23 Å, Au–Y 7.6 per nm² at 3.07–3.68 Å, Mg–Y 3.2 per nm² at 3.22–3.63 Å", "structure": {"cell_A": [[6.111, 8.643, 0.0], [-12.223, 8.643, 0.0], [0.0, 0.0, 43.2]], "symbols": "Y O O O Y Y O O O Y O Y O O Y Y O O Y O Y O O O Y Y O O O Y O Y O O Y Y O O Y O Y O O O Y Y O O O Y O Y O O Y Y O O Y O Y O O O Y Y O O O Y O Y O O Y Y O O Y O Y O O O Y Y O O O Y O Y O O Y Y O O Y O Y O O O Y Y O O O Y O Y O O Y Y O O Y O Y O O O Y Y O O O Y O Y O O Y Y O O Y O Y O O O Y Y O O O Y O Y O O Y Y O O Y O Y O O O Y Y O O O Y O Y O O Y Y O O Y O Y O O O Y Y O O O Y O Y O O Y Y O O Y O Mg Au Mg Au Mg Au Mg Au Mg Au Mg Au Mg Au Mg Au Mg Au Mg Au Mg Au Mg Au Mg Au Mg Au Mg Au Mg Au Mg Au Mg Au Mg Au Mg Au Mg Au Mg Au Mg Au Mg Au Mg Au Mg Au Mg Au Mg Au Mg Au Mg Au Mg Au Mg Au Mg Au Mg Au Mg Au Mg Au Mg Au Mg Au Mg Au Mg Au Mg Au Mg Au Mg Au Mg Au Mg Au Mg Au Mg Au Mg Au Mg Au Mg Au Mg Au Mg Au Mg Au Mg Au Mg Au", "substrate_atoms": 200, "positions_from_the_learned_potential_A": [[1.74, 5.12, 7.06], [5.42, 8.01, 7.03], [-7.07, 9.47, 7.01], [-8.3, 13.78, 7.1], [-7.84, 11.57, 7.26], [-1.75, 7.26, 7.28], [-5.73, 11.91, 7.41], [2.05, 3.07, 7.35], [-0.43, 5.52, 7.22], [-4.92, 9.83, 7.43], [-0.76, 8.55, 8.64], [4.39, 6.61, 8.64], [2.04, 6.4, 8.77], [-0.49, 2.27, 8.92], [-1.5, 4.28, 8.89], [-7.67, 8.62, 8.96], [-5.62, 14.97, 9.05], [-8.2, 10.82, 9.29], [-10.54, 10.66, 9.24], [-5.43, 8.74, 9.29], [-1.33, 7.4, 10.66], [-5.63, 11.89, 10.7], [-8.16, 14.25, 10.68], [-0.47, 5.26, 10.79], [1.73, 5.68, 10.89], [-4.4, 10.01, 10.87], [2.05, 3.47, 10.95], [0.84, 7.84, 11.03], [-11.37, 9.43, 11.04], [-7.83, 12.04, 11.11], [3.92, 8.64, 12.42], [-4.78, 13.1, 12.49], [-2.33, 6.71, 12.5], [-8.44, 10.48, 12.65], [-7.64, 15.12, 12.74], [1.53, 2.16, 12.74], [-0.73, 2.48, 12.82], [2.33, 6.25, 12.97], [1.73, 8.5, 12.98], [-6.97, 12.97, 13.06], [-4.38, 9.58, 14.36], [2.19, 3.52, 14.44], [-0.86, 5.12, 14.45], [-11.23, 9.5, 14.52], [-1.73, 7.28, 14.61], [-7.84, 11.6, 14.61], [0.47, 7.7, 14.69], [5.12, 7.38, 14.76], [-6.58, 9.72, 14.77], [1.33, 5.54, 14.85], [-6.84, 12.87, 16.16], [1.33, 2.3, 16.24], [-4.05, 10.76, 16.24], [2.58, 6.62, 16.4], [-7.64, 8.64, 16.48], [-1.53, 4.32, 16.48], [-8.69, 10.66, 16.56], [-2.06, 6.52, 16.72], [-7.44, 14.98, 16.72], [0.73, 4.41, 16.8], [-7.44, 11.74, 18.11], [0.47, 7.56, 18.19], [-11.23, 9.91, 18.19], [-6.58, 9.58, 18.27], [-4.38, 10.0, 18.35], [1.73, 5.68, 18.35], [5.12, 7.79, 18.43], [-5.25, 12.16, 18.5], [-8.31, 13.77, 18.51], [-1.73, 7.7, 18.59], [0.84, 4.35, 19.92], [-7.83, 8.78, 19.97], [-8.44, 11.04, 19.99], [-5.4, 14.81, 20.18], [1.54, 2.19, 20.19], [4.57, 6.49, 20.22], [2.35, 6.82, 20.29], [-3.78, 10.56, 20.47], [-1.32, 4.2, 20.44], [-10.05, 8.65, 20.6], [1.75, 5.33, 21.87], [5.22, 7.83, 22.09], [-6.92, 9.48, 21.91], [-8.14, 13.87, 22.08], [-7.79, 11.67, 22.08], [-1.73, 7.27, 22.16], [-5.56, 12.02, 22.24], [2.05, 3.1, 22.2], [-0.47, 5.4, 22.34], [-4.75, 9.84, 22.33], [-0.68, 8.63, 23.5], [4.34, 6.7, 23.83], [2.16, 6.72, 23.49], [-0.38, 2.22, 23.86], [-4.46, 12.92, 23.92], [-7.59, 8.7, 23.86], [-5.65, 14.8, 24.09], [-8.25, 10.84, 24.02], [-10.38, 10.58, 24.0], [-5.4, 8.76, 24.28], [-1.32, 13.77, 7.06], [-3.74, 8.01, 7.03], [2.1, 9.47, 7.01], [-5.24, 5.14, 7.1], [1.32, 11.57, 7.26], [-4.81, 15.91, 7.28], [-2.68, 3.27, 7.41], [-1.01, 11.71, 7.35], [-3.49, 14.17, 7.22], [4.25, 9.83, 7.43], [-9.92, 8.55, 8.64], [-4.77, 6.61, 8.64], [-7.13, 6.4, 8.77], [-3.55, 10.91, 8.92], [-4.55, 12.93, 8.89], [1.5, 8.62, 8.96], [-2.56, 6.33, 9.05], [0.96, 10.82, 9.29], [-1.37, 10.66, 9.24], [3.74, 8.74, 9.29], [-4.38, 16.05, 10.66], [-2.57, 3.25, 10.7], [-5.1, 5.61, 10.68], [-3.53, 13.9, 10.79], [-7.44, 5.68, 10.89], [-1.35, 1.37, 10.87], [-1.0, 12.11, 10.95], [-8.33, 7.84, 11.03], [-2.21, 9.43, 11.04], [-4.77, 3.39, 11.11], [-5.25, 8.64, 12.42], [-1.73, 4.46, 12.49], [-5.38, 15.36, 12.5], [0.73, 10.48, 12.65], [-4.58, 6.48, 12.74], [-1.53, 10.8, 12.74], [-3.78, 11.13, 12.82], [-6.84, 6.25, 12.97], [-7.44, 8.5, 12.98], [-3.92, 4.33, 13.06], [-1.33, 0.94, 14.36], [-0.86, 12.16, 14.44], [-3.92, 13.77, 14.45], [-2.06, 9.5, 14.52], [-4.78, 15.92, 14.61], [1.33, 11.6, 14.61], [-8.69, 7.7, 14.69], [-4.05, 7.38, 14.76], [2.58, 9.72, 14.77], [-7.84, 5.54, 14.85], [-3.78, 4.23, 16.16], [-1.73, 10.94, 16.24], [-0.99, 2.12, 16.24], [-6.58, 6.62, 16.4], [1.53, 8.64, 16.48], [-4.58, 12.96, 16.48], [0.47, 10.66, 16.56], [-5.12, 15.17, 16.72], [-4.38, 6.34, 16.72], [-2.33, 13.05, 16.8], [-4.38, 3.1, 18.11], [-8.69, 7.56, 18.19], [-2.06, 9.91, 18.19], [2.58, 9.58, 18.27], [-1.33, 1.36, 18.35], [-7.44, 5.68, 18.35], [-4.05, 7.79, 18.43], [-2.19, 3.52, 18.5], [-5.25, 5.13, 18.51], [-4.78, 16.35, 18.59], [-2.22, 12.96, 19.89], [1.32, 8.78, 19.97], [0.72, 11.02, 19.98], [-2.33, 6.16, 20.18], [-1.53, 10.8, 20.19], [-4.58, 6.5, 20.21], [-6.82, 6.82, 20.27], [-0.73, 1.92, 20.49], [-4.38, 12.81, 20.44], [-0.88, 8.62, 20.56], [-7.44, 5.3, 21.83], [-3.9, 7.79, 22.03], [2.24, 9.5, 21.94], [-5.12, 5.2, 21.99], [1.36, 11.68, 22.02], [-4.8, 15.88, 22.1], [-2.51, 3.4, 22.24], [-1.03, 11.7, 22.22], [-3.54, 14.01, 22.28], [-1.71, 1.24, 22.34], [-9.93, 8.45, 23.72], [-4.88, 6.64, 23.74], [-7.07, 6.66, 23.44], [-3.53, 10.83, 23.96], [-1.43, 4.3, 23.94], [1.5, 8.72, 23.86], [-2.74, 6.02, 24.26], [0.94, 11.01, 24.06], [-1.3, 10.56, 24.04], [3.7, 8.93, 24.6], [-4.82, 9.77, 36.19], [-5.1, 7.02, 35.99], [-3.71, 7.81, 33.76], [-6.21, 8.99, 33.77], [-4.83, 9.78, 31.44], [-5.1, 7.03, 31.44], [-3.79, 7.78, 28.91], [-6.19, 8.95, 29.13], [-4.42, 9.84, 25.56], [-5.7, 5.69, 26.58], [-2.6, 5.84, 36.19], [-2.88, 3.09, 35.99], [-1.49, 3.88, 33.76], [-3.99, 5.06, 33.77], [-2.6, 5.85, 31.44], [-2.88, 3.1, 31.44], [-1.44, 3.91, 29.17], [-3.96, 5.03, 29.0], [-2.9, 5.96, 26.3], [-2.46, 3.16, 26.82], [2.4, 3.48, 36.19], [-10.1, 9.38, 35.99], [-8.71, 10.17, 33.76], [1.01, 2.7, 33.77], [2.4, 3.49, 31.44], [-10.1, 9.39, 31.44], [-8.7, 10.14, 29.08], [1.0, 2.67, 29.09], [-9.53, 12.04, 26.86], [-10.42, 9.5, 26.87], [-7.6, 8.2, 36.19], [-1.76, 14.09, 35.99], [-6.49, 6.24, 33.76], [-8.99, 7.42, 33.77], [-7.6, 8.21, 31.44], [-1.77, 14.1, 31.44], [-6.51, 6.21, 29.14], [-9.07, 7.39, 29.22], [-7.73, 8.06, 27.04], [-2.41, 14.19, 26.32], [-5.38, 4.27, 36.19], [0.46, 10.16, 35.99], [1.84, 10.95, 33.76], [-0.66, 12.13, 33.77], [-5.38, 4.28, 31.44], [0.45, 10.17, 31.44], [1.9, 10.92, 28.95], [-0.53, 12.13, 29.23], [1.27, 11.96, 25.7], [0.36, 9.75, 26.85], [-0.38, 1.91, 36.19], [5.46, 7.8, 35.99], [-11.49, 8.6, 33.76], [4.34, 9.78, 33.77], [-0.38, 1.92, 31.44], [5.45, 7.81, 31.44], [-11.5, 8.58, 29.21], [4.4, 9.8, 28.91], [-0.89, 1.36, 25.53], [-6.63, 16.36, 26.99], [-4.26, 15.27, 36.19], [-4.54, 12.52, 35.99], [-3.16, 13.31, 33.76], [-5.66, 14.49, 33.77], [-4.27, 15.28, 31.44], [-4.55, 12.53, 31.44], [-3.1, 13.32, 29.06], [-5.6, 14.46, 29.13], [-4.47, 15.93, 25.28], [-4.52, 12.32, 26.87], [-2.04, 11.34, 36.19], [-2.32, 8.59, 35.99], [-0.93, 9.38, 33.76], [-3.44, 10.56, 33.77], [-2.05, 11.35, 31.44], [-2.33, 8.6, 31.44], [-0.95, 9.35, 29.2], [-3.46, 10.53, 29.1], [-1.84, 11.52, 27.04], [-2.26, 8.65, 26.85], [2.96, 8.98, 36.19], [2.68, 6.23, 35.99], [4.07, 7.02, 33.76], [1.57, 8.2, 33.77], [2.95, 8.99, 31.44], [2.67, 6.24, 31.44], [4.06, 7.01, 29.13], [1.56, 8.13, 29.08], [2.99, 8.84, 26.64], [2.84, 6.09, 26.77], [-7.04, 13.7, 36.19], [-7.32, 10.95, 35.99], [-5.93, 11.74, 33.76], [-8.44, 12.92, 33.77], [-7.05, 13.71, 31.44], [-7.33, 10.96, 31.44], [-5.92, 11.71, 29.15], [-8.39, 12.89, 29.19], [-6.86, 13.64, 26.81], [-6.97, 10.77, 26.84], [0.18, 7.41, 36.19], [-0.1, 4.66, 35.99], [1.29, 5.45, 33.76], [-1.21, 6.63, 33.77], [0.17, 7.42, 31.44], [-0.1, 4.67, 31.44], [1.29, 5.41, 29.09], [-1.32, 6.61, 28.98], [0.19, 7.04, 26.74], [0.12, 4.35, 26.69]], "relaxed_positions_A": [[1.74, 5.12, 7.06], [5.42, 8.01, 7.03], [-7.07, 9.47, 7.01], [-8.3, 13.78, 7.1], [-7.84, 11.57, 7.26], [-1.75, 7.26, 7.28], [-5.73, 11.91, 7.41], [2.05, 3.07, 7.35], [-0.43, 5.52, 7.22], [-4.92, 9.83, 7.43], [-0.76, 8.55, 8.64], [4.39, 6.61, 8.64], [2.04, 6.4, 8.77], [-0.49, 2.27, 8.92], [-1.5, 4.28, 8.89], [-7.67, 8.62, 8.96], [-5.62, 14.97, 9.05], [-8.2, 10.82, 9.29], [-10.54, 10.66, 9.24], [-5.43, 8.74, 9.29], [-1.33, 7.4, 10.66], [-5.63, 11.89, 10.7], [-8.16, 14.25, 10.68], [-0.47, 5.26, 10.79], [1.73, 5.68, 10.89], [-4.4, 10.01, 10.87], [2.05, 3.47, 10.95], [0.84, 7.84, 11.03], [-11.37, 9.43, 11.04], [-7.83, 12.04, 11.11], [3.92, 8.64, 12.42], [-4.78, 13.1, 12.49], [-2.33, 6.71, 12.5], [-8.44, 10.48, 12.65], [-7.64, 15.12, 12.74], [1.53, 2.16, 12.74], [-0.73, 2.48, 12.82], [2.33, 6.25, 12.97], [1.73, 8.5, 12.98], [-6.97, 12.97, 13.06], [-4.38, 9.58, 14.36], [2.19, 3.52, 14.44], [-0.86, 5.12, 14.45], [-11.23, 9.5, 14.52], [-1.73, 7.28, 14.61], [-7.84, 11.6, 14.61], [0.47, 7.7, 14.69], [5.12, 7.38, 14.76], [-6.58, 9.72, 14.77], [1.33, 5.54, 14.85], [-6.84, 12.87, 16.16], [1.33, 2.3, 16.24], [-4.05, 10.76, 16.24], [2.58, 6.62, 16.4], [-7.64, 8.64, 16.48], [-1.53, 4.32, 16.48], [-8.69, 10.66, 16.56], [-2.06, 6.52, 16.72], [-7.44, 14.98, 16.72], [0.73, 4.41, 16.8], [-7.44, 11.74, 18.11], [0.47, 7.56, 18.19], [-11.23, 9.91, 18.19], [-6.58, 9.58, 18.27], [-4.38, 10.0, 18.35], [1.73, 5.68, 18.35], [5.12, 7.79, 18.43], [-5.25, 12.16, 18.5], [-8.31, 13.77, 18.51], [-1.73, 7.7, 18.59], [0.84, 4.34, 19.9], [-7.84, 8.79, 19.98], [-8.44, 11.04, 19.97], [-5.4, 14.81, 20.16], [1.54, 2.18, 20.2], [4.57, 6.5, 20.24], [2.34, 6.82, 20.27], [-3.78, 10.56, 20.45], [-1.31, 4.19, 20.46], [-10.04, 8.65, 20.58], [1.77, 5.32, 21.87], [5.22, 7.83, 22.07], [-6.92, 9.49, 21.89], [-8.14, 13.87, 22.05], [-7.79, 11.67, 22.07], [-1.73, 7.25, 22.18], [-5.56, 12.03, 22.23], [2.06, 3.09, 22.19], [-0.46, 5.39, 22.31], [-4.76, 9.84, 22.34], [-0.67, 8.67, 23.43], [4.33, 6.72, 23.83], [2.17, 6.74, 23.45], [-0.38, 2.21, 23.86], [-4.46, 12.94, 23.91], [-7.59, 8.7, 23.88], [-5.63, 14.82, 24.05], [-8.24, 10.84, 24.0], [-10.37, 10.58, 24.02], [-5.39, 8.77, 24.28], [-1.32, 13.77, 7.06], [-3.74, 8.01, 7.03], [2.1, 9.47, 7.01], [-5.24, 5.14, 7.1], [1.32, 11.57, 7.26], [-4.81, 15.91, 7.28], [-2.68, 3.27, 7.41], [-1.01, 11.71, 7.35], [-3.49, 14.17, 7.22], [4.25, 9.83, 7.43], [-9.92, 8.55, 8.64], [-4.77, 6.61, 8.64], [-7.13, 6.4, 8.77], [-3.55, 10.91, 8.92], [-4.55, 12.93, 8.89], [1.5, 8.62, 8.96], [-2.56, 6.33, 9.05], [0.96, 10.82, 9.29], [-1.37, 10.66, 9.24], [3.74, 8.74, 9.29], [-4.38, 16.05, 10.66], [-2.57, 3.25, 10.7], [-5.1, 5.61, 10.68], [-3.53, 13.9, 10.79], [-7.44, 5.68, 10.89], [-1.35, 1.37, 10.87], [-1.0, 12.11, 10.95], [-8.33, 7.84, 11.03], [-2.21, 9.43, 11.04], [-4.77, 3.39, 11.11], [-5.25, 8.64, 12.42], [-1.73, 4.46, 12.49], [-5.38, 15.36, 12.5], [0.73, 10.48, 12.65], [-4.58, 6.48, 12.74], [-1.53, 10.8, 12.74], [-3.78, 11.13, 12.82], [-6.84, 6.25, 12.97], [-7.44, 8.5, 12.98], [-3.92, 4.33, 13.06], [-1.33, 0.94, 14.36], [-0.86, 12.16, 14.44], [-3.92, 13.77, 14.45], [-2.06, 9.5, 14.52], [-4.78, 15.92, 14.61], [1.33, 11.6, 14.61], [-8.69, 7.7, 14.69], [-4.05, 7.38, 14.76], [2.58, 9.72, 14.77], [-7.84, 5.54, 14.85], [-3.78, 4.23, 16.16], [-1.73, 10.94, 16.24], [-0.99, 2.12, 16.24], [-6.58, 6.62, 16.4], [1.53, 8.64, 16.48], [-4.58, 12.96, 16.48], [0.47, 10.66, 16.56], [-5.12, 15.17, 16.72], [-4.38, 6.34, 16.72], [-2.33, 13.05, 16.8], [-4.38, 3.1, 18.11], [-8.69, 7.56, 18.19], [-2.06, 9.91, 18.19], [2.58, 9.58, 18.27], [-1.33, 1.36, 18.35], [-7.44, 5.68, 18.35], [-4.05, 7.79, 18.43], [-2.19, 3.52, 18.5], [-5.25, 5.13, 18.51], [-4.78, 16.35, 18.59], [-2.22, 12.96, 19.87], [1.31, 8.78, 19.98], [0.71, 11.03, 19.96], [-2.32, 6.16, 20.17], [-1.53, 10.79, 20.21], [-4.58, 6.5, 20.22], [-6.82, 6.82, 20.24], [-0.73, 1.92, 20.47], [-4.37, 12.81, 20.45], [-0.88, 8.62, 20.54], [-7.42, 5.3, 21.82], [-3.9, 7.8, 22.01], [2.23, 9.51, 21.92], [-5.11, 5.19, 21.97], [1.36, 11.68, 22.03], [-4.8, 15.88, 22.11], [-2.51, 3.39, 22.23], [-1.02, 11.71, 22.21], [-3.52, 14.01, 22.26], [-1.71, 1.24, 22.35], [-9.93, 8.46, 23.71], [-4.88, 6.65, 23.73], [-7.05, 6.69, 23.38], [-3.52, 10.85, 23.96], [-1.41, 4.29, 23.93], [1.5, 8.73, 23.85], [-2.72, 6.03, 24.21], [0.95, 11.04, 24.07], [-1.3, 10.58, 24.05], [3.71, 8.91, 24.55], [-4.82, 9.72, 36.26], [-5.1, 6.97, 36.07], [-3.71, 7.76, 33.84], [-6.21, 8.94, 33.85], [-4.82, 9.73, 31.52], [-5.1, 6.98, 31.52], [-3.83, 7.76, 28.93], [-6.22, 8.95, 29.2], [-4.41, 9.85, 25.59], [-5.68, 5.72, 26.59], [-2.6, 5.8, 36.26], [-2.87, 3.05, 36.07], [-1.49, 3.84, 33.84], [-3.99, 5.02, 33.85], [-2.6, 5.81, 31.52], [-2.88, 3.06, 31.52], [-1.45, 3.89, 29.23], [-3.96, 5.01, 28.99], [-2.87, 6.0, 26.27], [-2.46, 3.14, 26.83], [2.4, 3.44, 36.26], [-10.1, 9.33, 36.07], [-8.71, 10.12, 33.84], [1.01, 2.66, 33.85], [2.4, 3.45, 31.52], [-10.1, 9.34, 31.52], [-8.72, 10.12, 29.14], [0.98, 2.67, 29.13], [-9.55, 12.02, 26.9], [-10.49, 9.49, 26.92], [-7.6, 8.15, 36.26], [-1.76, 14.04, 36.07], [-6.49, 6.19, 33.84], [-8.99, 7.37, 33.85], [-7.6, 8.16, 31.52], [-1.77, 14.06, 31.52], [-6.52, 6.17, 29.19], [-9.07, 7.36, 29.27], [-7.72, 8.04, 27.08], [-2.43, 14.19, 26.33], [-5.37, 4.22, 36.26], [0.46, 10.12, 36.07], [1.84, 10.91, 33.84], [-0.66, 12.09, 33.85], [-5.38, 4.23, 31.52], [0.45, 10.13, 31.52], [1.91, 10.9, 29.0], [-0.54, 12.08, 29.29], [1.28, 11.97, 25.74], [0.36, 9.76, 26.91], [-0.37, 1.87, 36.26], [5.46, 7.76, 36.07], [-11.49, 8.55, 33.84], [4.34, 9.73, 33.85], [-0.38, 1.88, 31.52], [5.45, 7.77, 31.52], [-11.5, 8.56, 29.28], [4.43, 9.8, 28.88], [-0.91, 1.34, 25.54], [-6.65, 16.35, 27.02], [-4.26, 15.22, 36.26], [-4.54, 12.47, 36.07], [-3.16, 13.26, 33.84], [-5.66, 14.44, 33.85], [-4.27, 15.23, 31.52], [-4.55, 12.48, 31.52], [-3.12, 13.3, 29.13], [-5.62, 14.46, 29.15], [-4.48, 15.93, 25.3], [-4.53, 12.34, 26.92], [-2.04, 11.3, 36.26], [-2.32, 8.55, 36.07], [-0.93, 9.34, 33.84], [-3.43, 10.52, 33.85], [-2.05, 11.31, 31.52], [-2.32, 8.56, 31.52], [-0.97, 9.33, 29.27], [-3.47, 10.5, 29.11], [-1.85, 11.55, 27.07], [-2.26, 8.68, 26.87], [2.96, 8.94, 36.26], [2.68, 6.19, 36.07], [4.07, 6.98, 33.84], [1.57, 8.16, 33.85], [2.95, 8.95, 31.52], [2.68, 6.2, 31.52], [4.05, 7.01, 29.19], [1.54, 8.13, 29.14], [2.97, 8.82, 26.66], [2.83, 6.08, 26.8], [-7.04, 13.65, 36.26], [-7.32, 10.9, 36.07], [-5.93, 11.69, 33.84], [-8.43, 12.87, 33.85], [-7.05, 13.66, 31.52], [-7.32, 10.91, 31.52], [-5.93, 11.7, 29.22], [-8.41, 12.88, 29.24], [-6.89, 13.61, 26.85], [-6.95, 10.74, 26.89], [0.18, 7.37, 36.26], [-0.1, 4.62, 36.07], [1.29, 5.41, 33.84], [-1.21, 6.59, 33.85], [0.18, 7.38, 31.52], [-0.1, 4.63, 31.52], [1.27, 5.4, 29.15], [-1.35, 6.59, 28.98], [0.19, 7.07, 26.75], [0.09, 4.38, 26.74]], "largest_force_eV_per_A": 0.018}, "notes_on_the_results": {"warnings": ["The joined cell has rearranged, moving an atom of Mg in MgAu by 1.7 Å, and another search could end elsewhere.", "The crystals have begun to react or mix, and the values include that. These atoms have lost at least half of their shortest bonds to their own crystal, and are bonded to the other: 3 Mg of MgAu (from Au to O)."]}, "run_times": ["structure search with the learned potential PET-MAD and D3 (310 atoms): 656 s on 16 vCPUs (AMD EPYC).", "r²SCAN+rVV10 potentials and edges of a bulk crystal in our DFT code (40 atoms): 9 s on 16 vCPUs (AMD EPYC).", "HSE06 band edges of a bulk crystal in our DFT code (40 atoms): 12 s on 60 vCPUs (AMD EPYC).", "r²SCAN+rVV10 relaxation of a slab in our DFT code, 6 runs (110 to 310 atoms): 187 to 3,656 s each on 16 vCPUs (AMD EPYC).", "r²SCAN+rVV10 single point of a slab in our DFT code, 2 runs (310 atoms): 602 to 649 s each on 60 vCPUs (AMD EPYC).", "r²SCAN+rVV10 single point of a slab in our DFT code, 3 runs (110 to 200 atoms): 174 to 218 s each on 16 vCPUs (AMD EPYC)."]}